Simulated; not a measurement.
{"series": "Core-level shifts of the host's atoms around a guest on a site of As next to a vacancy of In in In₀.₅Ga₀.₅As, with In and Ga in alternate (001) planes (the real alloy is mostly random)", "what_changes": "the guest and the charge, and with them at times the shape or the kind of site", "about": "These values are gathered from the members' own records, and the series may have further members that aren't given here. A pair of members is compared in the methods that have both. The methods disagree on it if two put it in opposite orders, each by more than any stated margin, and it's otherwise too close to tell if one is within that margin. Signs are counted likewise. A percentage is null where the mean size is within the margin. Agreement between methods doesn't show that they're right.", "quantities": [{"quantity": "the In 3d shift of the defect's own In, or else of the one whose bonds it changes most, or if our count of bonds finds none, of the one within 5.5 Å that has the largest initial-state shift, against its own site in the perfect crystal (or, if it's on none, the mean of the sites), in eV", "methods_and_checks": ["Each is a ΔSCF shift in VASP, with a whole core hole, on r²SCAN's structure in a cell of 216 sites, and is positive for a higher binding energy. A small v is a vacancy. This method missed its lab check: r²SCAN's shifts of hosts' atoms were a mean 56% off those measured for the same bonds at surfaces, at interfaces and in films, mostly too large at charged defects and too small at neutral ones, and its shifts of guests were 89% off. That of Si–H in silicon had the wrong sign, and no metal's line was checked. With one k-point, atoms that should be alike beside a deep defect in silicon can differ in their places and shifts, and the most shifted of them is the one given. This host's narrow gap probably gives it the same error."], "members": [{"member": "S_As–v_In(-2)", "note": "The In is on or near a site of its own, 2.6 Å from the nearest part of the defect, and has 1 S at 2.58 Å and 3 As at 2.63 to 2.64 Å.", "r²SCAN": -0.08, "HSE06": -0.07, "PBEsol": -0.1}, {"member": "Te_As–v_In(-2)", "note": "The In is on or near a site of its own, 2.8 Å from the nearest part of the defect, and has 3 As at 2.62 to 2.63 Å and 1 Te at 2.81 Å.", "r²SCAN": -0.27, "HSE06": -0.26, "PBEsol": -0.26}], "agreement": {"margin": 0.1, "all methods": {"on_each_member's_sign": {"agree": 1, "disagree": 0, "too_close_to_tell": 1}, "on_each_pair's_order": {"agree": 1, "disagree": 0}}, "HSE06 against r²SCAN": {"on_each_member's_sign": {"agree": 1, "disagree": 0, "too_close_to_tell": 1}, "on_each_pair's_order": {"agree": 1, "disagree": 0}, "mean_difference": 0.01, "mean_absolute_difference_as_percent_of_the_mean_size": 5.7, "mean_absolute_difference_in_changes_between_members_as_percent_of_their_mean_size": 0.0}, "PBEsol against r²SCAN": {"on_each_member's_sign": {"agree": 1, "disagree": 0, "too_close_to_tell": 1}, "on_each_pair's_order": {"agree": 1, "disagree": 0}, "mean_difference": -0.005, "mean_absolute_difference_as_percent_of_the_mean_size": 8.6, "mean_absolute_difference_in_changes_between_members_as_percent_of_their_mean_size": 15.8}}}, {"quantity": "the As 3d shift of any As that is bonded to H, or else of the defect's own As, or else of the one whose bonds it changes most, or if our count of bonds finds none, of the one within 5.5 Å that has the largest initial-state shift, against its own site in the perfect crystal (or, if it's on none, the mean of the sites), in eV", "methods_and_checks": ["Each is a ΔSCF shift in VASP, with a whole core hole, on r²SCAN's structure in a cell of 216 sites, and is positive for a higher binding energy. A small v is a vacancy. This method missed its lab check: r²SCAN's shifts of hosts' atoms were a mean 56% off those measured for the same bonds at surfaces, at interfaces and in films, mostly too large at charged defects and too small at neutral ones, and its shifts of guests were 89% off. That of Si–H in silicon had the wrong sign, and no metal's line was checked. This PAW file for As freezes the shallow 3d shell that holds the hole, which can put its shifts off, above all beside O or F. With one k-point, atoms that should be alike beside a deep defect in silicon can differ in their places and shifts, and the most shifted of them is the one given. This host's narrow gap probably gives it the same error."], "members": [{"member": "S_As–v_In(-2)", "note": "The As is on or near a site of its own, 2.2 Å from the nearest part of the defect, and has 2 Ga at 2.45 Å and 1 In at 2.61 Å.", "r²SCAN": -0.92, "HSE06": -0.96, "PBEsol": -0.84}, {"member": "Te_As–v_In(-2)", "note": "The As is on or near a site of its own, 2.2 Å from the nearest part of the defect, and has 2 Ga at 2.45 to 2.46 Å and 1 In at 2.61 Å.", "r²SCAN": -0.92, "HSE06": -0.95, "PBEsol": -0.83}], "agreement": {"margin": 0.1, "all methods": {"on_each_member's_sign": {"agree": 2, "disagree": 0}, "on_each_pair's_order": {"agree": 0, "disagree": 0, "too_close_to_tell": 1}}, "HSE06 against r²SCAN": {"on_each_member's_sign": {"agree": 2, "disagree": 0}, "on_each_pair's_order": {"agree": 0, "disagree": 0, "too_close_to_tell": 1}, "mean_difference": -0.035, "mean_absolute_difference_as_percent_of_the_mean_size": 3.8, "mean_absolute_difference_in_changes_between_members_as_percent_of_their_mean_size": null}, "PBEsol against r²SCAN": {"on_each_member's_sign": {"agree": 2, "disagree": 0}, "on_each_pair's_order": {"agree": 0, "disagree": 0, "too_close_to_tell": 1}, "mean_difference": 0.085, "mean_absolute_difference_as_percent_of_the_mean_size": 9.2, "mean_absolute_difference_in_changes_between_members_as_percent_of_their_mean_size": null}}}]}